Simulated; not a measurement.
{"formula": "Ti2TaS6", "space_group": "P-31m", "property": "Bader charges", "method": {"name": "r²SCAN+rVV10, with Bader's analysis of the density", "program": "our DFT code", "known_error": "In our tests on over 100 crystals, our DFT code's and VASP's mean charges of an element differed by 0.01 e in the median, and by about 0.3 e at most, in perchlorates, where our DFT code's match a calculation with all the electrons."}, "notes": ["A Bader charge is not an oxidation state: in a salt it's usually smaller, and in an alloy it also counts how the atoms share the space.", "Our own script averages the atoms' charges, and gives any maximum of the density on a bond between two like atoms of a non-metal or metalloid to those atoms.", "Electrons between the atoms, as in an electride, count as an atom's unless the density has a maximum there.", "The values leave out spin–orbit coupling."], "values": {"mean_charges_e": {"Ti": 1.8, "Ta": 2.13, "S": -0.96}, "mean_basin_volumes_Å3": {"Ti": 8.8, "Ta": 11.8, "S": 24.1}}, "structure": {"cell": {"a": 5.878, "c": 5.819}, "sites": [["Ti", "2c", "1/3", "2/3", 0], ["Ta", "1a", 0, 0, 0], ["S", "6k", 0.335, 0, 0.2489]], "relaxed_in": "r²SCAN+rVV10", "starting_structure": "a guess, made by putting other elements into another crystal's structure, and relaxing or resizing it with learned potentials"}, "ground_state": {"method": "r²SCAN+rVV10", "program": "our DFT code", "energy_above_hull_meV_per_atom": 0, "magnetic_order": "none"}, "run_times": {"this_property": ["Our DFT code, r²SCAN+rVV10 single point with Bader charges (9 atoms, 9×9×9 k-mesh): 8 s on 16 vCPUs (AMD EPYC)."]}}